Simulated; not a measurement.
{"material": "I-4 Cu₂ZnSnSe₄(100) on P2₁/c Ca₃WO₆(001)", "family": "junctions of semiconductors and insulators", "design": {"substrate": "Ca3WO6", "film": "Cu2ZnSnSe4", "fit": 1}, "method": "One abrupt interface between two stoichiometric slabs in vacuum, at 0 K, with the film strained to the substrate. Indices are on the axes of each space group's standard setting. Each crystal was relaxed beforehand in r²SCAN+rVV10 in VASP. The learned potential PET-MAD ranked its faces and endings, and with D3 chose the arrangement, and but for magnetic metals and some other magnets set the film's thinning and inner displacements and each slab's far face, which DFT holds as they are. r²SCAN+rVV10 in our DFT code (PAW, 480 eV, dipole correction) relaxed up to 6 Å on each side of the interface, and the same atoms of each slab alone, for up to three pairs of endings. The values are those of the pair with the highest work of separation less the cost of its two cuts, which is the potential's less what the bare slabs gain in DFT. Band edges are those of the unstrained bulk crystals in HSE06, plus any spin–orbit shift from r²SCAN in VASP, lined up by the atoms' potentials in each slab's middle, and followed to the interface along any field there.", "check_against_measurements": {"summary": "The valence offsets were compared with published measurements on 103 pairs, whatever face was measured, and the conduction offsets on 40, many of them derived from measured gaps. They were 0.91 and 0.93 eV off (root mean square). Half of the valence offsets were within 0.38 eV, but 19 missed by over 1 eV, and the worst by 3.9 eV. Sorted afterwards, those with a face that is said to be made neutral by a partly filled plane, or with a warning of a field, did no better than predicting no change, and those with a gap of over 6 eV were about 1.2 eV off. The work and the dipole are unchecked. About a fifth of the library was added after this comparison: most of its magnets, ordered alloys and semimetals, every crystal of over 24 atoms, and those with Pr, Nd or a noble gas.", "properties": {"valence offset": {"bar": "missed, with a mean error in a change of 0.92 eV, against a bar of 0.35 and 1.76 for predicting no change", "least_change_taken_as_resolved": "0.95 eV"}, "conduction offset": {"bar": "missed, with a mean error in a change of 0.70 eV, against a bar of 0.35 and 1.42 for predicting no change", "least_change_taken_as_resolved": "0.95 eV"}}}, "warnings": ["Nothing tests how far the two crystals would react in time, or whether this interface could be grown. Other faces, endings or oxygen contents can give very different values."], "caution": "Some of these results are doubtful; see the notes after them.", "substrate": {"formula": "Ca3WO6", "space_group": "P2_1/c", "lattice_lengths_A": [5.518, 5.811, 9.664], "face": "(001)", "cells_in_the_ending": 1, "outer_planes_before_relaxing": "Ca₂O, O at 0.4 Å, O₂ at 1.7 Å, CaW at 2.2 Å", "on_the_relaxed_bare_face": "each element's outermost atom lies at a depth of 0.0 Å for O, 0.3 Å for Ca and 2.1 Å for W", "hse06_gap_eV": 4.62, "r2scan_rvv10_gap_without_spin_orbit_coupling_eV": 3.63, "spin_orbit_coupling_included": true, "bare_ionisation_energy_eV": 6.13, "bare_electron_affinity_eV": 1.51}, "film": {"formula": "Cu2ZnSnSe4", "space_group": "I-4", "lattice_lengths_A": [5.678, 5.678, 11.33], "face": "(100)", "cells_in_the_ending": 1, "outer_planes_before_relaxing": "Se₂, Cu₂ZnSn at 1.5 Å, Se₄ at 2.9 Å (the cut goes through a plane of Se₄, and leaves it partly filled, with Se₂)", "on_the_relaxed_bare_face": "each element's outermost atom lies at a depth of 0.0 Å for Se, 1.4 Å for Sn, 1.5 Å for Zn and 1.7 Å for Cu", "note": "The lattice lengths are the unstrained crystal's, and the bare levels the strained film's.", "hse06_gap_eV": 0.76, "r2scan_rvv10_gap_without_spin_orbit_coupling_eV": 0.08, "spin_orbit_coupling_included": true, "bare_ionisation_energy_eV": 5.28, "bare_electron_affinity_eV": 4.51}, "fit": "1 cell of Cu₂ZnSnSe₄(100) on 2 of Ca₃WO₆(001), with [010] along [010], in 64.1 Å² and 164 atoms; the film is strained by +2.3% and −2.6% in the plane and +0.3% along its normal", "values": {"valence_offset_eV": 2.74, "conduction_offset_eV": -1.12, "work_of_separation_J_per_m2": 0.9, "shortest_distance_across_A": 1.86, "interface_dipole_eV": 1.88, "alignment": "straddling (type I), with the lower conduction edge in Cu₂ZnSnSe₄ and the higher valence edge in Cu₂ZnSnSe₄"}, "standard_errors": {}, "definitions": {"valence_offset_eV": "The film's valence edge less the substrate's.", "conduction_offset_eV": "The film's conduction edge less the substrate's.", "work_of_separation_J_per_m2": "The energy to part the interface into two relaxed slabs, with the film still strained.", "shortest_distance_across_A": "The shortest distance between an atom of the substrate and one of the film.", "interface_dipole_eV": "How far joining raises the film's levels against the substrate's, from where a common vacuum level puts them."}, "search": ["the learned potential PET-MAD, with D3's dispersion, relaxed 128 placings of 4 pairs of endings, and has a work of separation of 0.96 J/m² for this one", "Ca₃WO₆ ends, before relaxing and in one cell of its face, in Ca₂O, O at 0.4 Å, O₂ at 1.7 Å, CaW at 2.2 Å", "Cu₂ZnSnSe₄ ends, before relaxing and in one cell of its face, in Se₂, Cu₂ZnSn at 1.5 Å, Se₄ at 2.9 Å (the cut goes through a plane of Se₄, and leaves it partly filled, with Se₂)"], "other_endings": ["in the same DFT with Cu₂ZnSnSe₄ ending in another arrangement of the same planes, which ranks 0.04 J/m² behind: valence offset +2.83 eV, conduction offset −1.03 eV, dipole +2.72 eV and work of separation 0.82 J/m², with a bare ionisation energy of 6.01 eV for Cu₂ZnSnSe₄ and Cu–O nearest across (its joined cell's furthest atom, of Cu, moved 1.62 Å; less sure, for a rearranged joined cell)", "in the same DFT with Ca₃WO₆ ending in O₂, CaW at 0.6 Å, O₂ at 1.1 Å, Ca₂O at 2.5 Å and Cu₂ZnSnSe₄ ending in another arrangement of the same planes, which ranks 0.40 J/m² behind: valence offset +2.10 eV, conduction offset −1.75 eV, dipole +1.13 eV and work of separation 0.45 J/m², with a bare ionisation energy of 6.99 eV for Ca₃WO₆, a bare ionisation energy of 6.01 eV for Cu₂ZnSnSe₄ and Cu–O nearest across (its joined cell's furthest atom, of Cu, moved 2.65 Å; less sure, for a rearranged joined cell)"], "bonding": "shortest distance across 1.86 Å (Se–O, the film's atom first); contacts within 1.17 times their covalent radii and 0.7 Å of both atoms' shortest: Se–O 1.6 per nm² at 1.86 Å, Cu–O 1.6 per nm² at 1.96 Å, Se–Ca 3.1 per nm² at 2.92–2.99 Å, Cu–Ca 1.6 per nm² at 3.46 Å, Sn–Ca 1.6 per nm² at 3.50 Å", "structure": {"cell_A": [[0.0, 5.811, 0.0], [-11.036, 0.0, 0.0], [0.0, 0.0, 56.0]], "symbols": "O O Ca W O O O Ca Ca O O O Ca W O O O Ca Ca O O O Ca W O O O Ca Ca O O O Ca W O O O Ca Ca O O O Ca W O O O Ca Ca O O O Ca W O O O Ca Ca O O O Ca W O O O Ca Ca O O O Ca W O O O Ca Ca O O O Ca W O O O Ca Ca O O O Ca W O O O Ca Ca O Se Se Cu Cu Zn Sn Se Se Se Se Cu Cu Zn Sn Se Se Se Se Cu Cu Zn Sn Se Se Se Se Cu Cu Zn Sn Se Se Se Se Cu Cu Zn Sn Se Se Se Se Cu Cu Zn Sn Se Se Se Se Cu Cu Zn Sn Se Se Se Se Cu Cu Zn Sn Se Se", "substrate_atoms": 100, "positions_from_the_learned_potential_A": [[-4.57, 4.42, 6.68], [-3.88, 1.13, 7.21], [-2.73, 3.07, 7.25], [-5.23, 5.8, 7.65], [-1.32, 4.71, 7.96], [-0.92, 1.49, 7.84], [-4.62, 5.41, 9.32], [-2.45, 0.41, 9.31], [-5.58, 3.16, 9.37], [-3.27, 2.67, 9.56], [-1.72, 4.5, 10.85], [-1.12, 1.84, 10.93], [-5.43, 5.79, 11.44], [-2.68, 2.92, 11.37], [-4.23, 3.92, 11.79], [-3.58, 1.3, 11.95], [-2.03, 3.22, 13.18], [-5.34, 2.56, 13.33], [-2.77, 5.46, 13.42], [-0.55, 0.31, 13.57], [-4.52, 4.21, 14.8], [-3.87, 1.02, 14.96], [-2.69, 2.91, 15.37], [-5.44, 0.0, 15.37], [-1.5, 4.8, 15.77], [-0.85, 1.6, 15.93], [-4.82, 5.5, 17.16], [-2.61, 0.35, 17.31], [-0.03, 3.25, 17.41], [-3.34, 2.59, 17.55], [-1.79, 4.51, 18.78], [-1.14, 1.89, 18.94], [-5.47, 0.0, 19.35], [-2.71, 2.91, 19.35], [-4.28, 3.92, 19.75], [-3.63, 1.3, 19.92], [-2.1, 3.21, 21.16], [-5.39, 2.56, 21.28], [-2.8, 5.47, 21.38], [-0.56, 0.28, 21.54], [-4.59, 4.22, 22.75], [-3.9, 0.99, 22.99], [-2.74, 2.93, 23.37], [-5.51, 5.81, 23.32], [-1.64, 4.86, 23.74], [-0.9, 1.6, 23.93], [-5.08, 5.48, 25.13], [-2.88, 0.41, 25.2], [-10.67, 3.07, 25.23], [-3.72, 2.58, 25.54], [-10.09, 4.42, 6.68], [-9.4, 1.13, 7.21], [-8.24, 3.07, 7.25], [-10.75, 5.8, 7.65], [-6.84, 4.71, 7.96], [-6.44, 1.49, 7.84], [-10.14, 5.41, 9.32], [-7.97, 0.41, 9.31], [-0.07, 3.16, 9.37], [-8.79, 2.67, 9.56], [-7.24, 4.5, 10.85], [-6.63, 1.84, 10.93], [-10.94, 5.79, 11.44], [-8.2, 2.92, 11.37], [-9.75, 3.92, 11.79], [-9.1, 1.3, 11.95], [-7.55, 3.22, 13.18], [-10.86, 2.56, 13.33], [-8.28, 5.46, 13.42], [-6.07, 0.31, 13.57], [-10.04, 4.21, 14.8], [-9.39, 1.02, 14.96], [-8.2, 2.91, 15.37], [-10.96, 0.0, 15.37], [-7.02, 4.8, 15.77], [-6.37, 1.6, 15.93], [-10.33, 5.5, 17.16], [-8.12, 0.35, 17.31], [-5.55, 3.25, 17.41], [-8.86, 2.59, 17.55], [-7.31, 4.51, 18.78], [-6.66, 1.89, 18.94], [-10.99, 0.0, 19.35], [-8.23, 2.91, 19.35], [-9.8, 3.92, 19.75], [-9.15, 1.3, 19.92], [-7.58, 3.24, 21.13], [-10.93, 2.54, 21.26], [-8.37, 5.48, 21.39], [-6.14, 0.31, 21.52], [-10.15, 4.14, 22.74], [-9.45, 1.03, 23.03], [-8.23, 2.91, 23.24], [-0.03, 5.77, 23.37], [-7.13, 4.81, 23.69], [-6.39, 1.65, 23.81], [-10.29, 5.32, 25.02], [-8.24, 0.42, 25.11], [-5.9, 3.3, 25.33], [-8.39, 2.65, 25.6], [-6.76, 1.7, 49.17], [-8.45, 3.46, 49.32], [-2.83, 4.88, 47.24], [-9.92, 2.94, 47.61], [-7.64, 5.36, 47.82], [-4.73, 3.08, 47.92], [-0.89, 3.75, 46.6], [-9.16, 0.98, 46.52], [-3.75, 1.04, 46.47], [-6.46, 4.0, 46.19], [-7.85, 2.39, 45.07], [-4.97, 5.41, 44.99], [-2.29, 2.37, 45.04], [-10.58, 5.32, 45.0], [-6.48, 0.93, 43.69], [-3.6, 3.97, 43.64], [-9.12, 3.78, 43.54], [-0.96, 1.03, 43.49], [-2.28, 5.33, 42.17], [-10.56, 2.43, 42.16], [-7.8, 5.33, 42.17], [-5.04, 2.43, 42.16], [-0.96, 3.83, 40.84], [-9.12, 1.06, 40.8], [-3.6, 0.88, 40.69], [-6.48, 3.94, 40.65], [-7.8, 2.43, 39.32], [-5.04, 5.33, 39.31], [-2.28, 2.43, 39.32], [-10.56, 5.33, 39.31], [-6.48, 0.93, 37.99], [-3.6, 3.97, 37.95], [-9.12, 3.78, 37.84], [-0.96, 1.03, 37.8], [-2.28, 5.33, 36.48], [-10.56, 2.43, 36.47], [-7.8, 5.33, 36.48], [-5.04, 2.43, 36.47], [-0.96, 3.83, 35.15], [-9.12, 1.06, 35.1], [-3.6, 0.88, 34.99], [-6.48, 3.94, 34.95], [-7.8, 2.43, 33.63], [-5.04, 5.33, 33.62], [-2.28, 2.43, 33.63], [-10.56, 5.33, 33.62], [-6.48, 0.93, 32.3], [-3.6, 3.97, 32.25], [-8.99, 3.89, 32.14], [-0.89, 1.11, 32.14], [-2.36, 5.5, 30.9], [-10.36, 2.38, 30.83], [-7.73, 5.46, 30.65], [-5.13, 2.47, 30.73], [-0.83, 4.0, 29.86], [-8.94, 1.21, 29.29], [-3.68, 0.87, 29.32], [-6.55, 3.94, 29.0], [-8.37, 3.13, 27.48], [-4.5, 4.75, 28.15], [-1.91, 2.34, 28.55], [-10.15, 5.0, 28.13], [-2.93, 3.73, 26.77], [-0.69, 0.97, 27.08]], "relaxed_positions_A": [[-4.57, 4.42, 6.68], [-3.88, 1.13, 7.21], [-2.73, 3.07, 7.25], [-5.23, 5.8, 7.65], [-1.32, 4.71, 7.96], [-0.92, 1.49, 7.84], [-4.62, 5.41, 9.32], [-2.45, 0.41, 9.31], [-5.58, 3.16, 9.37], [-3.27, 2.67, 9.56], [-1.72, 4.5, 10.85], [-1.12, 1.84, 10.93], [-5.43, 5.79, 11.44], [-2.68, 2.92, 11.37], [-4.23, 3.92, 11.79], [-3.58, 1.3, 11.95], [-2.03, 3.22, 13.18], [-5.34, 2.56, 13.33], [-2.77, 5.46, 13.42], [-0.55, 0.31, 13.57], [-4.52, 4.21, 14.8], [-3.87, 1.02, 14.96], [-2.69, 2.91, 15.37], [-5.44, 0.0, 15.37], [-1.5, 4.8, 15.77], [-0.85, 1.6, 15.93], [-4.82, 5.5, 17.16], [-2.61, 0.35, 17.31], [-0.03, 3.25, 17.41], [-3.34, 2.59, 17.55], [-1.79, 4.51, 18.78], [-1.14, 1.89, 18.94], [-5.47, 0.0, 19.35], [-2.71, 2.91, 19.35], [-4.28, 3.92, 19.75], [-3.63, 1.3, 19.92], [-2.1, 3.21, 21.16], [-5.38, 2.56, 21.28], [-2.79, 5.48, 21.39], [-0.56, 0.29, 21.53], [-4.56, 4.24, 22.7], [-3.9, 1.01, 23.0], [-2.75, 2.95, 23.39], [-5.5, 5.8, 23.31], [-1.63, 4.87, 23.73], [-0.9, 1.61, 23.93], [-5.06, 5.44, 25.11], [-2.88, 0.42, 25.2], [-10.68, 3.08, 25.27], [-3.73, 2.59, 25.56], [-10.09, 4.42, 6.68], [-9.4, 1.13, 7.21], [-8.24, 3.07, 7.25], [-10.75, 5.8, 7.65], [-6.84, 4.71, 7.96], [-6.44, 1.49, 7.84], [-10.14, 5.41, 9.32], [-7.97, 0.41, 9.31], [-0.07, 3.16, 9.37], [-8.79, 2.67, 9.56], [-7.24, 4.5, 10.85], [-6.63, 1.84, 10.93], [-10.94, 5.79, 11.44], [-8.2, 2.92, 11.37], [-9.75, 3.92, 11.79], [-9.1, 1.3, 11.95], [-7.55, 3.22, 13.18], [-10.86, 2.56, 13.33], [-8.28, 5.46, 13.42], [-6.07, 0.31, 13.57], [-10.04, 4.21, 14.8], [-9.39, 1.02, 14.96], [-8.2, 2.91, 15.37], [-10.96, 0.0, 15.37], [-7.02, 4.8, 15.77], [-6.37, 1.6, 15.93], [-10.33, 5.5, 17.16], [-8.12, 0.35, 17.31], [-5.55, 3.25, 17.41], [-8.86, 2.59, 17.55], [-7.31, 4.51, 18.78], [-6.66, 1.89, 18.94], [-10.99, 0.0, 19.35], [-8.23, 2.91, 19.35], [-9.8, 3.92, 19.75], [-9.15, 1.3, 19.92], [-7.58, 3.24, 21.13], [-10.93, 2.55, 21.27], [-8.37, 5.48, 21.4], [-6.15, 0.33, 21.52], [-10.14, 4.16, 22.72], [-9.45, 1.05, 23.02], [-8.22, 2.92, 23.25], [-0.02, 5.78, 23.36], [-7.13, 4.82, 23.69], [-6.39, 1.64, 23.84], [-10.28, 5.32, 25.0], [-8.23, 0.43, 25.11], [-5.92, 3.29, 25.39], [-8.41, 2.65, 25.6], [-6.73, 1.7, 49.2], [-8.42, 3.46, 49.35], [-2.8, 4.88, 47.27], [-9.89, 2.94, 47.64], [-7.61, 5.36, 47.85], [-4.7, 3.08, 47.95], [-0.86, 3.75, 46.62], [-9.13, 0.98, 46.55], [-3.72, 1.04, 46.49], [-6.42, 4.0, 46.22], [-7.82, 2.39, 45.1], [-4.94, 5.41, 45.02], [-2.26, 2.37, 45.07], [-10.55, 5.32, 45.02], [-6.45, 0.93, 43.71], [-3.57, 3.97, 43.67], [-9.09, 3.78, 43.56], [-0.93, 1.03, 43.52], [-2.25, 5.33, 42.2], [-10.52, 2.43, 42.19], [-7.77, 5.33, 42.2], [-5.01, 2.43, 42.19], [-0.93, 3.83, 40.87], [-9.09, 1.06, 40.82], [-3.57, 0.88, 40.72], [-6.45, 3.94, 40.67], [-7.77, 2.43, 39.35], [-5.01, 5.33, 39.34], [-2.25, 2.43, 39.35], [-10.53, 5.33, 39.34], [-6.45, 0.93, 38.02], [-3.57, 3.97, 37.97], [-9.09, 3.78, 37.87], [-0.93, 1.03, 37.82], [-2.25, 5.33, 36.5], [-10.52, 2.43, 36.49], [-7.77, 5.33, 36.5], [-5.01, 2.43, 36.49], [-0.93, 3.83, 35.17], [-9.09, 1.06, 35.13], [-3.57, 0.88, 35.02], [-6.45, 3.94, 34.98], [-7.77, 2.43, 33.65], [-5.01, 5.33, 33.65], [-2.25, 2.43, 33.65], [-10.53, 5.33, 33.65], [-6.45, 0.93, 32.32], [-3.57, 3.97, 32.28], [-8.96, 3.88, 32.16], [-0.86, 1.1, 32.16], [-2.34, 5.5, 30.94], [-10.35, 2.4, 30.86], [-7.69, 5.46, 30.68], [-5.1, 2.47, 30.76], [-0.83, 3.98, 29.86], [-8.94, 1.21, 29.32], [-3.66, 0.85, 29.34], [-6.54, 3.91, 29.01], [-8.42, 3.04, 27.52], [-4.49, 4.75, 28.18], [-1.88, 2.32, 28.55], [-10.13, 4.98, 28.16], [-2.92, 3.75, 26.76], [-0.7, 0.94, 27.07]], "largest_force_eV_per_A": 0.007}, "notes_on_the_results": {"known_limit": "Our DFT code often warns that a k-mesh, which is shifted off Γ, lacks the crystal's symmetry. For 107 bulk crystals with that warning, the HSE06 gaps were within 0.1 eV of VASP's. Its effect on the slabs is untested. ", "warnings": ["Cu₂ZnSnSe₄'s bare levels, and so the dipole, are those of its partly filled plane, and may be far from a real surface's. So may the line-up, where the crystals hardly bond.", "r²SCAN all but closes Cu₂ZnSnSe₄'s gap, so its edges are less sure."]}, "run_times": ["structure search with the learned potential PET-MAD and D3 (164 atoms): 500 s on 16 vCPUs (Intel Xeon).", "r²SCAN+rVV10 potentials and edges of a bulk crystal in our DFT code, 2 runs (8 to 20 atoms): 9 to 10 s each on 16 vCPUs (AMD EPYC, Intel Xeon).", "HSE06 band edges of a bulk crystal in our DFT code (20 atoms): 14 s on 60 vCPUs (Intel Xeon).", "HSE06 band edges of a bulk crystal in our DFT code (8 atoms): 23 s on 16 vCPUs (Intel Xeon).", "r²SCAN+rVV10 relaxation of a slab in our DFT code, 7 runs (64 to 164 atoms): 75 to 2,265 s each on 16 vCPUs (Intel Xeon).", "r²SCAN+rVV10 single point of a slab in our DFT code, 7 runs (64 to 164 atoms): 72 to 785 s each on 16 vCPUs (Intel Xeon)."]}